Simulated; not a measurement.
{"film": "amorphous In–Ga–Zn oxide (In:Ga:Zn = 1:3:2)", "defect": "a doubly ionised oxygen vacancy", "series": "Oxygen vacancies in whole cells of amorphous In–Ga–Zn oxides, from film to film", "method": "Plane-wave PAW DFT in our DFT code, at the one k-point (¼, ¼, ¼) and at the film's own fixed lattice. r²SCAN found the structures, with the middle of a smooth cutoff at 330 eV in the searches and then at 540 eV. HSE06, DD-PBE0 and HISS are single points at those structures, at 510 eV. DD-PBE0 has 1/ε∞ = 0.294 of exact exchange, by the film's calculated ε∞, and HISS is a double range-separated hybrid. An even number of electrons was relaxed without spin, and then tested for a lower magnetic state in r²SCAN, but not in the hybrids. \"HSE06, relaxed\" has each structure converged again in HSE06. The search alone was at the k-point (½, ½, ½). A site is named by the metals about its O in the perfect film. A vacancy's site is the O's place that is left over when all O are matched to those by the least movement. The vacancy was relaxed at every O, and again with each near O halfway into it. Further starts came from a learned potential, which relaxed nine hard shakes at every O, and annealed the 16 lowest sites for 16 ps at up to 900 K. The neutral vacancy was relaxed at every O and about the lowest ionised forms, with metals drawn together, but had no anneal of its own, which may raise the level. A neutral form counts only if it keeps its electrons, though one that gives them to the conduction band may lie lower. A minimum or a hop wasn't kept if its atoms that move over 0.5 Å (16 or more, for a neutral form) form a chain across the cell, and so join their own images. A glass can relax for good when it's disturbed. So at low or limiting minima the defect was undone and the film relaxed, and any gain of over 0.05 eV was added back there, and at each minimum that is nearer to that film than to the first. That test can miss a gain, so a low site may still owe some of its depth to one. It can also find a gain that a form hadn't taken, which puts that form too high. A vacancy's O was put back in its own place and in other holes, 24 of them for the lowest sites. Hops between those minima were then tried in rounds, the likeliest to carry the flow first, by nudged elastic bands, and each saddle was converged and relaxed down both sides. It gets the lesser of their gains, and lies no lower than either. A converged elastic band also joins its own ends, at its top, and a low one that failed to was run longer, with twice the images. A band can step over a narrow saddle or a gain, or pass through a minimum or a hop that spans the cell, and so may join its ends too low. A minimum's chain across the cell was counted from the first film. But once the search had ended, up to two refused minima of charge +2 were tested further, if they lay over 0.05 eV under the lowest and had no chain as counted from a film that had relaxed for good. Each was kept if it stayed that low after more tests for a gain, and also after allowing for its change against plain vacancies in a cell four times as large. A gain that those tests found was also added back at any kept minimum that is nearer to its film than to every earlier one. The long-range barrier is the top of the lowest way that was found from a site to its own periodic image, over the cell's lowest site, without the zero-point energy. The diffusivity D is that of one defect in equilibrium on the whole periodic network, as the mean of three axes. The search aims at the lowest way in any direction, so D is often that of one channel, which repeats from cell to cell. Rates are from harmonic transition-state theory with quantum modes and no thermal expansion, times Skodje and Truhlar's tunnelling factor for a parabolic barrier. A prefactor is one saddle's rate divided by exp(−barrier/kT), so it includes the zero-point energy, which the barrier leaves out. Every method's rate has r²SCAN's prefactor, in which any other mode within 15 cm⁻¹ of zero counts as 15. The modes are the whole cell's, at the search's settings. A site's share of the time includes its vibrations' free energy, and a rate from the lowest site counts only for that site's share. Only the sites and saddles that matter most were converged at 540 eV, and have their own hybrids and modes. The rest keep the search's energies, moved as those moved on average, though a hybrid can reorder them by a few tenths of an eV. A linear fit of ours, of the hybrids' energies to interatomic distances, then picked any further minima of charge +2 that a hybrid might put under the lowest, and up to three of those were converged too. One was passed over if it lay in another relaxed film, or if its own or a neighbour's undoing showed a gain in r²SCAN, or by that fit one of over half its depth in a hybrid. No value is the fit's. It also picked saddles to converge, where their assumed heights made a hybrid's way across seem too low or too high. A step's free energy is never taken as lower than that of either end. Where unconverged minima more than halved D in that way, the weightiest were converged too. A missed hop would make D too low, and a missed deeper site too high. A real film also has rarer and deeper sites than one cell, and other defects that trap, so fewer defects should move more slowly there. A formation energy has the Fermi level at the same method's conduction edge, with the atoms at rest, counts O from ½O₂ and H from ½H₂, and has Kumagai and Oba's correction for a charge's images, as the mean over the cell's converged structures at that charge. The level is the Fermi level at which the lowest forms that were found at the two charges tie, wherever they lie in the cell. It's counted from that edge, so one in the gap is negative. D is the vacancy's, as the net flow of O that it carries, and not a tracer's. D at the edge is for the Fermi level at the conduction edge, if the ionised vacancy freely becomes the cell's lowest neutral one, which is assumed not to move. That one's hops would raise it, and a lower neutral form would lower it. It leaves out the charge +1, and the change in vibrations between those two. In, Ga and Zn count as bonded to O within 2.65, 2.35 and 2.5 Å, and to H within 2.45, 2.2 and 2.25. A bond to O is broken or made if it passes that by 0.15 Å on both sides.", "film's_making": "The film is modelled by 8 cubic, periodic and stoichiometric cells of 168 atoms, with no surface and no hydrogen of their own. A learned potential cooled each from a melt, at 10 K/ps from 1,900 to 700 K, at no pressure. r²SCAN relaxed the cells to zero pressure, though a cube keeps a shear stress of about 1 GPa, and aged them: it put a vacancy (neutral, and +2) or a proton at each O, or a hydride beside each metal atom, relaxed, undid that and relaxed again, and kept any form that was over 0.04 eV lower with no O–O or metal–metal bond. A wider search can still find lower ones. A sputtered or ALD film isn't made so, and its structure may differ.", "known_errors": "An ionised vacancy's change fills much of so small a cell, so one cell's figures are rough. In six cells of different compositions, r²SCAN's search went on with more starts at every O, about 65% more hops and a longer anneal at 1,000 K. That found a lower way across in three, by 0.10 to 0.32 eV, and moved the barrier by 0.13 eV (root mean square; 9%) and D at 300 °C by 0.9 of a decade. In 12 cells the lowest site and the two weightiest saddles were converged again in a cell eight times as large, in r²SCAN at the lower cutoff and with no new search. The heights of 19 saddles moved by 0.27 eV (root mean square; 19% of the mean barrier), and by up to 0.8, while 5 didn't converge. None of those cells was of lowered density. A minimum that is nearer to several relaxed films than to the first takes the greatest of their gains, which may be too much. At the search's own sites every method takes r²SCAN's gain, which the lowest has in about a third of the cells. Some of a site's depth in a hybrid may be a gain of the film's that r²SCAN lacks. The remaining tests were of single hops in such films. At the full cutoff and with opposite finite differences, 12 hops' r²SCAN prefactors moved by 0.08 of a decade (root mean square; 20%), but the harmonic approximation itself wasn't tested. At the same structures, 31 r²SCAN barriers differed in VASP by 0.05 eV (root mean square; 6%). Against the RPA at the same structures, 36 barriers of defects with H were on average 12% lower in r²SCAN, and 7 to 8% in HSE06 and DD-PBE0, while HISS's scattered by 12%. For 24 of bare vacancies, the root mean square difference was 5% in HSE06 and DD-PBE0, 10% in r²SCAN and 14% in HISS.", "lab_check": "We found no measured barrier or rate that is known to be this defect's, so these values are unchecked. Models of films' anneals and transistors' drift that were built on like calculations have missed their tests against measurements.", "cell": {"name": "cell 3", "atoms": "In12 Ga36 Zn24 O96", "side_Å": 12.78, "film's_density_g/cm³": 5.48, "defects_per_cm³": "5e+20"}, "search": "744 relaxations and 719 tried hops gave 646 minima and 408 saddles that were kept. Of those, 7 sites and 13 tops were converged at 540 eV and kept, which in r²SCAN at 300 °C have 98% of the defect's time and 70% of the resistance. The main ones are given.", "lowest_sites": [{"site": "O 105 (Ga2Zn2)", "film's_change": {"furthest_move": "O by 1.36 Å", "move_over_0.5_Å": "5 O, 1 Zn and 1 Ga", "bonds_broken": "2 Ga–O and 2 Zn–O", "bonds_made": "3 Ga–O and 2 Zn–O"}, "over_the_lowest_eV": {"r²SCAN": 0.0, "HSE06": 0.05, "DD-PBE0": 0.11, "HISS": 0.25, "HSE06, relaxed": 0.0}, "share_of_the_defect's_time_in_r²SCAN": {"100 °C": "47%", "400 °C": "24%"}, "notes": ["Converging it again in HSE06 moved an atom by 0.7 Å, to the same structure as another site, so the two count once in relaxed HSE06."]}, {"site": "O 105 (Ga2Zn2)", "film's_change": {"furthest_move": "O by 1.37 Å", "move_over_0.5_Å": "5 O, 2 Zn and 1 Ga", "bonds_broken": "2 Ga–O and 3 Zn–O", "bonds_made": "3 Ga–O and 3 Zn–O"}, "over_the_lowest_eV": {"r²SCAN": 0.02, "HSE06": 0.07, "DD-PBE0": 0.12, "HISS": 0.22}, "share_of_the_defect's_time_in_r²SCAN": {"100 °C": "27%", "400 °C": "20%"}, "notes": ["Converging it again in HSE06 moved an atom by 0.7 Å, to another structure, so that has no value."]}, {"site": "O 105 (Ga2Zn2)", "film's_change": {"furthest_move": "O by 1.33 Å", "move_over_0.5_Å": "5 O and 1 Ga", "bonds_broken": "1 In–O, 2 Ga–O and 2 Zn–O", "bonds_made": "4 Ga–O and 2 Zn–O"}, "over_the_lowest_eV": {"r²SCAN": 0.03, "HSE06": 0.0, "DD-PBE0": 0.03, "HISS": 0.07, "HSE06, relaxed": 0.0}, "share_of_the_defect's_time_in_r²SCAN": {"100 °C": "16%", "400 °C": "16%"}}, {"site": "O 105 (Ga2Zn2)", "film's_change": {"furthest_move": "O by 1.51 Å", "move_over_0.5_Å": "4 O, 1 Ga and 1 Zn", "bonds_broken": "1 In–O, 2 Ga–O and 2 Zn–O", "bonds_made": "1 In–O, 3 Ga–O and 2 Zn–O"}, "over_the_lowest_eV": {"r²SCAN": 0.16, "HSE06": 0.22, "DD-PBE0": 0.3, "HISS": 0.51}, "share_of_the_defect's_time_in_r²SCAN": {"100 °C": "9%", "400 °C": "34%"}, "notes": ["Converging it again in HSE06 moved an atom by 0.7 Å, to another structure, so that has no value."]}, {"site": "O 89 (Ga3)", "film's_change": {"furthest_move": "Zn by 0.60 Å", "move_over_0.5_Å": "1 Zn, 4 O and 1 Ga", "bonds_broken": "1 Ga–O", "bonds_made": "1 Ga–O and 2 Zn–O"}, "over_the_lowest_eV": {"r²SCAN": 0.16, "HSE06": 0.03, "DD-PBE0": 0.0, "HISS": 0.0, "HSE06, relaxed": 0.05}, "share_of_the_defect's_time_in_r²SCAN": {"100 °C": "0%", "400 °C": "0%"}}], "lowest_way_across_in_r²SCAN": {"steps": 15, "sites": "O 122 (InZn3), O 95 (In2GaZn), O 108 (InGa3), O 95 (In2GaZn), O 89 (Ga3), O 102 (InGa2), O 122 (InZn3)"}, "limiting_steps": [{"step": "O moves into the vacancy", "top": "a saddle", "sites": ["In2GaZn", "InGa2"], "O_moves_Å": 2.03, "film's_change": {"furthest_move": "O by 2.70 Å", "move_over_0.5_Å": "5 O, 1 In and 1 Zn", "bonds_broken": "4 In–O, 4 Ga–O and 2 Zn–O", "bonds_made": "2 In–O, 2 Ga–O and 2 Zn–O"}, "moving_O's_metals": "Ga at 1.87 Å (4 O), In at 2.17 Å (6 O), In at 2.20 Å (5 O)", "atoms_within_3.5_Å_of_the_moving_O_xyz": "O 0.00 0.00 0.00; Ga 0.31 -1.16 1.43; In 1.74 1.08 -0.73; In -2.19 0.18 -0.04; O -1.24 -2.15 1.25; Ga 0.49 -1.53 -2.37; O 0.80 0.03 2.78; O -1.94 0.43 -2.14; O 0.16 2.59 -1.35; O 2.08 -0.85 -1.91; O 1.88 -2.10 1.40; O -1.17 -2.25 -2.11; Zn -0.04 1.78 2.82; O -2.41 2.36 -0.02; Ga -0.73 1.67 -2.86", "imaginary_wavenumber_cm⁻¹": 27, "over_the_lowest_site_eV": {"r²SCAN": 1.42, "HSE06": 1.35, "DD-PBE0": 1.39, "HISS": 1.51, "HSE06, relaxed": 1.37}, "prefactor_from_r²SCAN's_lowest_site_THz": {"100 °C": 37.0, "200 °C": 43.0, "300 °C": 47.0, "400 °C": 50.0}, "share_of_the_network's_resistance_in_r²SCAN": {"100 °C": "22%", "400 °C": "9%"}}, {"step": "the film rearranges about the defect", "top": "a saddle", "sites": ["InGa3", "In2GaZn"], "O_moves_Å": 1.36, "film's_change": {"furthest_move": "In by 1.43 Å", "move_over_0.5_Å": "1 In, 5 O and 1 Zn", "bonds_broken": "2 In–O, 1 Ga–O and 4 Zn–O", "bonds_made": "1 In–O and 1 Ga–O"}, "moving_O's_metals": "Zn at 1.94 Å (4 O), In at 2.04 Å (4 O), Zn at 2.16 Å (5 O)", "atoms_within_3.5_Å_of_the_moving_O_xyz": "O 0.00 0.00 0.00; Zn -1.24 0.46 1.42; In 0.05 1.67 -1.17; Zn -0.63 -1.92 -0.77; In 2.12 0.72 1.79; O 0.80 -0.36 2.77; O 0.41 -2.81 0.67; Ga 0.03 -1.95 2.23; O -1.69 -1.27 2.16; O 1.68 1.19 -2.32; O 1.72 2.48 0.83; O -2.73 1.47 0.52; O 0.29 -1.96 -2.46; O -0.55 2.01 2.54; O -0.76 1.21 -3.04; O -2.66 -1.51 -1.45; Zn 2.07 -1.18 -2.47", "over_the_lowest_site_eV": {"r²SCAN": 1.28, "HSE06": 1.19, "DD-PBE0": 1.21, "HISS": 1.37, "HSE06, relaxed": 1.2}, "share_of_the_network's_resistance_in_r²SCAN": {"100 °C": "12%", "400 °C": "18%"}}, {"step": "O moves into the vacancy", "top": "a saddle", "sites": ["InGa2", "InGa2Zn"], "O_moves_Å": 1.88, "film's_change": {"furthest_move": "O by 1.88 Å", "move_over_0.5_Å": "7 O, 1 In, 1 Zn and 1 Ga", "bonds_broken": "3 In–O, 2 Ga–O and 2 Zn–O", "bonds_made": "1 In–O and 1 Zn–O"}, "moving_O's_metals": "Ga at 1.78 Å (4 O), Ga at 1.81 Å (4 O)", "atoms_within_3.5_Å_of_the_moving_O_xyz": "O 0.00 0.00 0.00; Ga 0.34 -0.02 1.75; Ga -0.52 -0.97 -1.43; O -0.86 1.37 2.30; O 2.03 0.36 2.19; O -0.68 -2.74 -1.04; O 0.55 -0.68 -2.88; O -2.05 -0.35 -2.30; Zn -2.66 0.15 1.64; O 0.74 3.13 0.13; Ga -0.66 2.96 1.31; O -0.04 -1.34 3.06; O -3.21 -1.17 0.26; In 2.94 1.27 -1.25", "imaginary_wavenumber_cm⁻¹": 78, "over_the_lowest_site_eV": {"r²SCAN": 1.36, "HSE06": 1.24, "DD-PBE0": 1.24, "HISS": 1.33, "HSE06, relaxed": 1.26}, "prefactor_from_r²SCAN's_lowest_site_THz": {"100 °C": 4.4, "200 °C": 5.5, "300 °C": 6.3, "400 °C": 6.8}, "share_of_the_network's_resistance_in_r²SCAN": {"100 °C": "17%", "400 °C": "12%"}}, {"step": "the film rearranges about the defect", "top": "a saddle", "sites": ["InZn3"], "O_moves_Å": 1.84, "film's_change": {"furthest_move": "O by 1.84 Å", "move_over_0.5_Å": "6 O and 1 Zn", "bonds_broken": "3 In–O and 2 Zn–O", "bonds_made": "2 In–O, 1 Ga–O and 3 Zn–O"}, "moving_O's_metals": "Ga at 1.79 Å (4 O), Ga at 1.93 Å (5 O), Zn at 2.03 Å (5 O)", "atoms_within_3.5_Å_of_the_moving_O_xyz": "O 0.00 0.00 0.00; Ga 1.32 -1.07 0.55; Ga -0.96 -1.15 -1.21; Zn -1.26 1.59 0.14; O -2.05 0.37 -1.18; O 0.69 -2.34 -0.84; O 1.63 0.78 2.29; O -0.15 2.64 1.55; O 3.01 -0.69 -0.09; O 1.30 2.10 -1.87; O 1.28 -2.08 2.05; O -0.30 -1.01 -3.05; In 1.94 2.60 1.10; In 3.02 0.88 -1.47", "imaginary_wavenumber_cm⁻¹": 57, "over_the_lowest_site_eV": {"r²SCAN": 1.32, "HSE06": 1.26, "DD-PBE0": 1.31, "HISS": 1.58, "HSE06, relaxed": 1.28}, "prefactor_from_r²SCAN's_lowest_site_THz": {"100 °C": 0.91, "200 °C": 0.98, "300 °C": 1.0, "400 °C": 1.0}, "share_of_the_network's_resistance_in_r²SCAN": {"100 °C": "16%", "400 °C": "3%"}, "sets_the_barrier_in": ["r²SCAN"]}, {"step": "the film rearranges about the defect", "top": "a saddle", "sites": ["InZn3"], "O_moves_Å": 0.94, "film's_change": {"furthest_move": "O by 0.94 Å", "move_over_0.5_Å": "2 O", "bonds_broken": "1 Ga–O and 1 Zn–O", "bonds_made": "1 Ga–O"}, "moving_O's_metals": "Ga at 1.86 Å (4 O), Zn at 1.90 Å (4 O), Zn at 2.34 Å (5 O)", "atoms_within_3.5_Å_of_the_moving_O_xyz": "O 0.00 0.00 0.00; Ga 1.67 -0.64 0.52; Zn 0.35 1.86 0.03; Zn 0.55 -0.89 -2.10; O 2.37 1.11 0.65; Ga -1.04 -0.03 2.50; O 1.95 -1.78 -0.91; O -2.57 0.56 1.58; O -1.09 2.78 -0.93; O -1.27 -0.30 -2.89; O -1.16 -1.85 2.38; Zn -1.85 1.45 -2.22; O 2.00 -1.56 2.05; O 0.32 1.00 3.22; Zn -3.38 -0.48 -0.11; O -0.36 -2.65 -2.14", "imaginary_wavenumber_cm⁻¹": 128, "over_the_lowest_site_eV": {"r²SCAN": 1.31, "HSE06": 1.3, "DD-PBE0": 1.37, "HISS": 1.66, "HSE06, relaxed": 1.32}, "prefactor_from_r²SCAN's_lowest_site_THz": {"100 °C": 9.5, "200 °C": 9.4, "300 °C": 9.3, "400 °C": 9.3}, "share_of_the_network's_resistance_in_r²SCAN": {"100 °C": "3%", "400 °C": "4%"}, "sets_the_barrier_in": ["HSE06", "HSE06, relaxed"]}, {"step": "O moves into the vacancy", "top": "a saddle", "sites": ["InGaZn", "InGaZn3"], "O_moves_Å": 2.23, "film's_change": {"furthest_move": "O by 2.23 Å", "move_over_0.5_Å": "4 O and 1 Zn", "bonds_broken": "3 Zn–O", "bonds_made": "2 Zn–O"}, "moving_O's_metals": "Ga at 1.77 Å (4 O), In at 1.99 Å (5 O)", "atoms_within_3.5_Å_of_the_moving_O_xyz": "O 0.00 0.00 0.00; Ga -0.63 0.49 1.58; In 1.39 1.07 -0.93; O 0.59 -0.84 -2.24; Zn -1.09 -0.06 -2.54; O -2.40 0.74 1.17; O -0.18 -1.04 2.60; Zn 1.29 -2.29 1.31; O 2.39 1.78 0.74; Ga 0.72 -2.56 -1.65; O 0.20 -3.15 -0.03; O 0.03 1.90 2.54", "imaginary_wavenumber_cm⁻¹": 141, "over_the_lowest_site_eV": {"r²SCAN": 1.48, "HSE06": 1.34, "DD-PBE0": 1.34, "HISS": 1.37, "HSE06, relaxed": 1.36}, "prefactor_from_r²SCAN's_lowest_site_THz": {"100 °C": 1.6, "200 °C": 2.2, "300 °C": 2.7, "400 °C": 3.0}, "share_of_the_network's_resistance_in_r²SCAN": {"100 °C": "0%", "400 °C": "2%"}, "sets_the_barrier_in": ["DD-PBE0", "HISS"]}], "long-range_barrier_eV": {"r²SCAN": 1.32, "HSE06": 1.3, "DD-PBE0": 1.34, "HISS": 1.37, "HSE06, relaxed": 1.32}, "its_range_across_methods": {"eV": 0.07, "percent_of_their_mean": 5}, "that_barrier_plus_the_lowest_site's_formation_energy_eV": {"r²SCAN": 3.87, "HSE06": 4.22, "DD-PBE0": 5.26, "HISS": 5.23, "HSE06, relaxed": 4.28}, "plainly_relaxed_vacancies_over_the_lowest_site_in_r²SCAN_eV": {"least": 0.0, "median": 1.53}, "level_(+2/0)_between_the_lowest_forms,_from_the_conduction_edge_eV": {"r²SCAN": 0.0, "HSE06": -0.28, "DD-PBE0": -0.72, "HISS": -0.47, "HSE06, relaxed": -0.3}, "diffusivity": {"100 °C": {"log10_of_D_in_cm²/s": {"r²SCAN": -20.1, "HSE06": -18.7, "DD-PBE0": -18.8, "HISS": -19.6, "HSE06, relaxed": -18.8}, "range_in_decades": 1.3, "log10_of_D_at_the_edge": {"r²SCAN": -20.3, "HSE06": -26.2, "DD-PBE0": -37.4, "HISS": -31.9, "HSE06, relaxed": -27.0}}, "200 °C": {"log10_of_D_in_cm²/s": {"r²SCAN": -16.2, "HSE06": -15.1, "DD-PBE0": -15.0, "HISS": -15.7, "HSE06, relaxed": -15.1}, "range_in_decades": 1.2, "log10_of_D_at_the_edge": {"r²SCAN": -16.4, "HSE06": -20.8, "DD-PBE0": -29.5, "HISS": -25.3, "HSE06, relaxed": -21.5}}, "300 °C": {"log10_of_D_in_cm²/s": {"r²SCAN": -13.8, "HSE06": -12.8, "DD-PBE0": -12.7, "HISS": -13.2, "HSE06, relaxed": -12.8}, "range_in_decades": 1.1}, "400 °C": {"log10_of_D_in_cm²/s": {"r²SCAN": -12.1, "HSE06": -11.2, "DD-PBE0": -11.1, "HISS": -11.5, "HSE06, relaxed": -11.2}, "range_in_decades": 1.0, "log10_of_D_at_the_edge": {"r²SCAN": -12.2, "HSE06": -15.0, "DD-PBE0": -20.9, "HISS": -18.0, "HSE06, relaxed": -15.5}}}, "Arrhenius_fit_of_D": {"activation_energy_eV": {"r²SCAN": 1.33, "HSE06": 1.25, "DD-PBE0": 1.28, "HISS": 1.34, "HSE06, relaxed": 1.27}, "log10_of_D0_in_cm²/s": {"r²SCAN": -2.1, "HSE06": -1.8, "DD-PBE0": -1.5, "HISS": -1.4, "HSE06, relaxed": -1.7}}, "notes": ["The defect was undone at 55 minima of charge +2, and the film gained under 0.05 eV at each.", "At 1 of these sites and saddles the modes failed, or didn't suit a minimum or a saddle, so the others' stand in.", "At 3 of the converged sites and tops the run in relaxed HSE06 failed or moved away, so the HSE06 single point stands in, plus the others' mean change on relaxing."], "run_times": ["rough r²SCAN relaxations of a search, in our DFT code, 215 runs (168 atoms): 72 to 2,092 s each on 4 vCPUs (AMD EPYC, Intel Xeon).", "rough r²SCAN searches for saddles, from guesses or nudged elastic bands, with their descents, in our DFT code, 368 runs (167 atoms): 126 to 9,118 s each on 4 vCPUs (AMD EPYC, Intel Xeon).", "rough r²SCAN nudged elastic bands with twice the images, and their saddles and descents, in our DFT code, 10 runs (167 atoms): 525 to 1,442 s each on 8 vCPUs (AMD EPYC).", "r²SCAN relaxation and single point, in our DFT code, 7 runs (167 atoms): 133 to 613 s each on 8 vCPUs (AMD EPYC, Intel Xeon).", "single points in HSE06, DD-PBE0, HISS, with the search for lower states, in our DFT code, 20 runs (167 atoms): 38 to 62 s each on one H100.", "HSE06 relaxation and single point, in our DFT code, 7 runs (167 atoms): 21 to 31 s each on one H100.", "the whole cell's rough r²SCAN force constants, by finite differences, in our DFT code, 20 runs (167 atoms): 121 to 191 s each on one H100.", "r²SCAN saddle search and single point, in our DFT code, 13 runs (167 atoms): 193 to 1,251 s each on 8 vCPUs (AMD EPYC, Intel Xeon).", "HSE06 saddle search and single point, in our DFT code, 12 runs (167 atoms): 27 to 70 s each on one H100.", "the molecule O₂ in each method, in our DFT code (2 atoms): 68 s on one H200."]}